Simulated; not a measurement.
{"formula": "Gd5Pd2O12", "space_group": "C2/m", "property": "band gap", "method": {"name": "HSE06, without phonons or spin–orbit coupling", "program": "dft", "known_error": "In our tests HSE06 and r²SCAN disagreed on which magnets are half-metals, as on Co₂MnSi and Co₂FeSi, and we have no test of one spin's gap against measurement."}, "notes": ["HSE06 exaggerates a metal's splitting of the spins, and can make a half-metal of one that really has no such gap, or no moments.", "The calculation keeps the crystal's symmetry, so it could miss a gap that needs orbitals or charges to order, or atoms to pair.", "The remaining notes are on the crystal's structure and ground state.", "Without a U, r²SCAN can turn an insulating oxide or halide with moments into a metal.", "r²SCAN can choose the wrong magnetic order in a metal."], "caution": "The crystal's structure or ground state is in some doubt; see the notes after the results.", "structure": {"cell": {"a": 12.531, "b": 5.896, "c": 7.314, "beta": 107.08}, "sites": [["Gd", "2a", 0, 0, 0], ["Gd", "4i", 0.3028, 0, 0.1419], ["Gd", "4i", 0.3068, 0, 0.6657], ["Pd", "4h", 0, 0.2471, 0.5], ["O", "4i", 0.0001, 0, 0.6816], ["O", "4i", 0.4998, 0, 0.3151], ["O", "8j", 0.1525, 0.2492, 0.0741], ["O", "8j", 0.1646, 0.262, 0.5829]], "relaxed_in": "r²SCAN", "starting_structure": "a guess, made by putting other elements into another crystal's structure, and relaxing or resizing it with learned potentials"}, "values": {"band_gap_eV": 0.0, "gap_of_one_spin_eV": 3.35}, "ground_state": {"method": "r²SCAN", "program": "dft", "energy_above_hull_meV_per_atom": 26, "band_gap_eV": 0.0, "magnetic_order": "ferromagnetic", "kind_of_order_is_decided_in_this_method": false}, "notes_on_the_results": {"notes": ["The bands touch, cross or nearly do, so any gap is under 0.05 eV.", "The band edges aren't followed once the gap has closed, so how far the bands overlap or have crossed is unknown.", "It is a half-metal in HSE06: the minority spin has a gap of 3.35 eV, with the Fermi level about 0.4 eV above the gap's lower edge.", "In r²SCAN it is a half-metal too.", "The remaining notes are on the crystal's structure and ground state.", "The magnetic order is undecided, since the lowest states are too close to rank with confidence."]}, "run_times": {"this_property": ["HSE06 single point with band energies, 2 runs (19 atoms, 60 k-points, bands at 11 k-points, spin-polarised): 2.0 to 2.5 min each on 16 vCPUs (Intel Xeon).", "PBEsol+U single point, 2 runs (19 atoms, 12 k-points, spin-polarised): 7 to 13 s each on 4 vCPUs (Intel Xeon).", "PBEsol+U search for the lowest filling of the orbitals (19 atoms, 12 k-points, spin-polarised, light settings): 23 s on 4 vCPUs (Intel Xeon).", "Together these used 75 vCPU-minutes."]}}